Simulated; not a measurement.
{"film": "amorphous InGaZnO₄", "defect": "one Cl in place of an O", "series": "Cl atoms in place of O in amorphous InGaZnO₄, from site to site", "method": "Plane-wave PAW DFT in our DFT code, at the one k-point (¼, ¼, ¼) and at the film's own fixed lattice. r²SCAN found the structures, with the middle of a smooth cutoff at 330 eV in the searches and then at 540 eV. HSE06, DD-PBE0 and HISS are single points at those structures, at 510 eV. DD-PBE0 has 1/ε∞ = 0.276 of exact exchange, by the film's calculated ε∞, and HISS is a double range-separated hybrid. An even number of electrons was relaxed without spin, and then tested for a lower magnetic state in r²SCAN, but not in the hybrids. \"HSE06, relaxed\" is no single point, but has each structure converged again in HSE06. At each charge DFT relaxed starting structures about the site. Where a first round of those gave a form of the wanted sort, with an even number of electrons, a learned potential proposed more. The lowest form of that sort was taken, which needn't be the lowest in the cell. Where hops were searched, it then settled, step by step, into any lower minimum that it reaches with its charge kept, either over less than 0.2 eV or, if that minimum is no hop away, by a way no higher than its lowest hop. The film wasn't annealed about it. At +1 it's the ion Cl⁻ at the chosen O's site, or within 2.5 Å of it. At −1, r²SCAN searched for a form that traps two further electrons on metals, of which one lies within 4.2 Å of that site or of the ion. Where there is none, or the level (+1/−1) lies over the conduction edge, it's a shallow donor as far as this search shows, and any such trap is at most metastable. Its starts had the ion at or beside its site, so that form and level are for an ion that has had no time to diffuse away. Parting into a neutral vacancy and a distant ion is often lower, and is estimated apart, where both were calculated. That adds the vacancy's formation energy to that of the added ion that is its cell's lowest in r²SCAN, with no interaction or barrier. Charge 0 wasn't searched, since all three traps of one electron that we tested gave it to the band in a larger cell. A hop moves the defect by over 1.5 Å, or changes which anions are bonded to each other. It keeps its charge all the way, and in r²SCAN has a barrier back of at least 0.15 eV. Ways on which the charge leaves for a band weren't aimed at, and don't count. A move of under 2.5 Å counts only if the ion both loses a metal and gains one. Changing places with an O was hardly searched. A hop may only cross the void that it's in, and leaving that can take several times as much, so the lowest doesn't show how mobile it is. Its hops were aimed at places between the film's atoms. Most leave its own site vacant, though an O may move in. Those by way of a second vacancy, which may be far lower, weren't searched. A hop's barrier is r²SCAN's highest saddle over the start, with no zero-point energy or correction for images. Where it has several, those within 0.1 eV of that one were tested too, and some lower ones, as where its prefactor is large. Its rate adds the waiting time over any of them that lengthens the wait by a quarter or more in some method. An untested one may still be the slowest. A rate is along that one way, and counts no time in any minimum but the start. A hop's end may fall further. A single hop may be undone, so these aren't the activation energies of diffusion. Climbing-image nudged elastic bands (NEBs) ran towards the likeliest neighbouring minima. A saddle was sought at each hump, and any that converged was relaxed down both sides, until saddles, or NEBs with no hump, joined the two ends, or a few rounds had run. The lowest hops found are given, with each sort of end in turn. Rates are from harmonic transition-state theory with quantum modes and no thermal expansion, times Skodje and Truhlar's tunnelling factor for a parabolic barrier. A prefactor is one saddle's rate divided by exp(−barrier/kT), so it includes the zero-point energy, which the barrier leaves out. Every method's rate has r²SCAN's prefactor, in which any other mode within 15 cm⁻¹ of zero counts as 15. The modes are the whole cell's, at the lower cutoff. Structures and charges are r²SCAN's. A way that was still unjoined after a few rounds of NEBs was dropped, unless those put it under every joined hop, in which case more were run. In, Ga and Zn count as bonded to O, F or N within 2.65, 2.35 and 2.5 Å, and to Cl within 0.35 more. Two anions are bonded within 2.1 Å, or 2.3 with Cl. A metal's count of O leaves out an added O₂. Its bond to O is broken or made if it passes that length by 0.15 Å on both sides.", "film's_making": "The film is modelled by 8 cubic, periodic and stoichiometric cells of 168 atoms, with no surface and no hydrogen of their own. A learned potential cooled each from a melt, at 10 K/ps from 1,900 to 700 K, at no pressure. r²SCAN relaxed the cells to zero pressure, though a cube keeps a shear stress of about 1 GPa, and aged them: it put a vacancy (neutral, and +2) or a proton at each O, or a hydride beside each metal atom, relaxed, undid that and relaxed again, and kept any form that was over 0.04 eV lower with no O–O or metal–metal bond. A wider search can still find lower ones. A sputtered or ALD film isn't made so, and its structure may differ.", "known_errors": "At 14 sites of seven such defects in two compositions, r²SCAN's search was repeated with about twice the starts and paths. Two, of F and Cl in an O's place, found lower starts and hadn't ended. Of the others' 14 lowest barriers, eight stayed within 0.05 eV, and six fell, by 3 to 23%, so a lower hop is often missed. Converged again in cells four times as large, in r²SCAN at the lower cutoff, 13 barriers moved by 0.06 eV (root mean square; 4% of their mean), and one of them by about 20%. Another, which moves 26 atoms, didn't converge there. At the same structures, 94 r²SCAN barriers, none of them O₂'s, differed in VASP by 0.05 eV (root mean square; 4% of their mean), and the oxide ion's by 9%. Against the RPA at the same structures, 131 barriers of F, Cl, N₂ and the oxide ion differed by 8% in r²SCAN, 4% in HSE06, 5% in DD-PBE0 and 14% in HISS (root mean squares, over their mean of 1.3 eV). These defects' prefactors weren't tested, and nor was the harmonic approximation.", "lab_check": "We know of no measured barrier or rate that is surely this defect's, so these values are unchecked.", "cell": {"atoms": "In24 Ga24 Zn24 O96", "side_Å": 12.92, "film's_density_g/cm³": 5.84}, "site": "cell 3, site 151 (In3Zn), an O that was chosen at random, apart from its cell's others", "charges": [{"charge": "+1", "start": {"it_is": "a chloride ion", "its_anions": [{"atom": "Cl", "its_metals_(and_how_many_O_each_has)": "Zn at 2.29 Å (3 O), In at 2.67 Å (4 O), In at 2.75 Å (5 O)", "Bader_charge_e": -0.65}]}, "search": "18 relaxations at neighbouring places, 11 NEBs and 7 saddles, some of which may be the same", "hops": [{"hop": "Cl moves to another place", "its_move_Å": 4.43, "its_metals": {"kept": "Zn", "lost": "In2", "gained": "Zn2"}, "from_its_site_at_the_start_and_the_end_Å": [0.8, 4.4], "an_O_ends_within_1_Å_of_where_it_was": false, "saddles_on_the_way": 1, "film's_change": {"furthest_move": "Cl by 4.43 Å", "move_over_0.5_Å": "1 Cl, 6 O, 4 Zn and 1 In", "bonds_broken": "1 In–O and 7 Zn–O", "bonds_made": "1 In–O and 2 Zn–O"}, "saddle": {"its_unstable_mode_moves_most": "Cl", "its_anions": [{"atom": "Cl", "its_metals_(and_how_many_O_each_has)": "Zn at 2.31 Å (3 O), Zn at 2.47 Å (3 O), Zn at 2.67 Å (4 O), Zn at 2.83 Å (4 O)", "Bader_charge_e": -0.66}], "atoms_within_3.5_Å_of_the_moving_Cl_xyz": "Cl 0.00 0.00 0.00; Zn 2.08 -0.90 0.44; Zn -0.20 2.45 0.26; Zn -0.44 -2.52 -0.77; O 2.24 0.91 1.26; O -1.69 1.93 -0.95; O -2.06 -1.48 -1.18; Zn 0.82 0.85 2.57; O 1.46 -2.38 -0.63; In -1.96 0.27 -2.31; O -0.53 2.16 2.14; Ga -2.87 -1.33 0.53; O -2.98 0.39 1.33; O -1.61 -2.68 1.09; O -0.50 -0.41 3.37", "imaginary_wavenumber_cm⁻¹": 70}, "end": {"it_is": "a chloride ion", "its_anions": [{"atom": "Cl", "its_metals_(and_how_many_O_each_has)": "Zn at 2.32 Å (3 O), Zn at 2.45 Å (3 O), Zn at 2.63 Å (3 O)", "Bader_charge_e": -0.67}]}, "end_over_the_start_eV": {"r²SCAN": 0.45, "HSE06": 0.3, "DD-PBE0": 0.27, "HISS": 0.13, "HSE06, relaxed": 0.3}, "barrier_eV": {"r²SCAN": 1.93, "HSE06": 1.89, "DD-PBE0": 1.9, "HISS": 1.94, "HSE06, relaxed": 1.9}, "barrier's_range_across_methods": {"eV": 0.04, "percent_of_their_mean": 2}, "repeats": [{"method": "r²SCAN in VASP 6.6.1, with its usual PAW potentials (In_d, Ga_d, Zn, O and Cl), at 600 eV and at the same k-point and structures. Where a filled level lies within 0.5 eV of the conduction edge, the lower of a singlet and a triplet is taken. A charged cell's PBEsol start warns of BRMIX, as it begins from neutral atoms.", "barrier_eV": 1.97}], "zero-point_change_eV": 0.02, "rates": {"100 °C": {"prefactor_THz": 1.5, "log10_of_the_rate_per_second": {"r²SCAN": -13.9, "HSE06": -13.4, "DD-PBE0": -13.4, "HISS": -14.0, "HSE06, relaxed": -13.5}, "range_in_decades": 0.6}, "250 °C": {"prefactor_THz": 1.7, "log10_of_the_rate_per_second": {"r²SCAN": -6.3, "HSE06": -6.0, "DD-PBE0": -6.0, "HISS": -6.4, "HSE06, relaxed": -6.1}, "range_in_decades": 0.4}, "400 °C": {"prefactor_THz": 1.8, "log10_of_the_rate_per_second": {"r²SCAN": -2.2, "HSE06": -1.9, "DD-PBE0": -1.9, "HISS": -2.3, "HSE06, relaxed": -2.0}, "range_in_decades": 0.3}}}], "barriers_of_the_other_hops_that_were_found,_in_r²SCAN_at_the_lower_cutoff_eV": [3.33]}], "note_on_the_runs": "A run of rough relaxations has up to four, with the time of all and the steps of the longest.", "run_times": ["rough r²SCAN relaxations of a search, in our DFT code, 5 runs (168 atoms): 381 to 940 s each on 4 vCPUs (AMD EPYC).", "rough r²SCAN bands, with their saddles and descents, in our DFT code, 11 runs (168 atoms): 193 to 4,407 s each on 4 vCPUs (AMD EPYC, Intel Xeon).", "r²SCAN saddle search and single point, in our DFT code (168 atoms): 616 s on 8 vCPUs (Intel Xeon).", "single points in HSE06, DD-PBE0, HISS, with the search for lower states, in our DFT code, 2 runs (168 atoms): 41 to 55 s each on one H100.", "HSE06 saddle search and single point, in our DFT code (168 atoms): 31 s on one H100.", "r²SCAN relaxation and single point, in our DFT code (168 atoms): 241 s on 8 vCPUs (AMD EPYC).", "HSE06 relaxation and single point, in our DFT code (168 atoms): 24 s on one H100.", "the whole cell's rough r²SCAN force constants, by finite differences, in our DFT code, 2 runs (168 atoms): 184 to 203 s each on one H100."]}